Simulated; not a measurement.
{"reaction": "Rh(CH2CHCH2)(CO)2 + N2H4 → Rh(NH2NH)(CO)2 + CH3CHCH2", "what": "Protolysis in the gas: the NH2NH of N2H4 takes the place of CH2CHCH2 on Rh, and that leaves with its H.", "abbreviations": {"CH2CHCH2": "allyl"}, "about": "One reaction of two uncharged molecules in the gas. The first is a precursor for atomic layer or chemical vapour deposition, a fragment of one or the product of its earlier exchanges, and the other a co-reactant, etchant, by-product or radical that it may meet. Such reactions run where doses overlap, and are only analogues of those on a surface. The reaction was listed by rule, so the same pair may react faster in another way, and its molecules may never have been made. Each is taken as a monomer, though some, such as BH3 and many of Al's, dimerise. Formulas show which atoms are joined, and no multiple bonds.", "method": {"program": "PySCF 2.15.1, in Gaussian basis sets with density fitting. Elements beyond Kr have scalar-relativistic core potentials, and lighter ones no relativity.", "search": "The learned potential OrbMol-v2 searched each molecule's shapes, conformers and spins. It sought the path from random guesses with the bonds half made, and by drawing the free molecules together, and followed each saddle down on both sides. Isomers of one complex are taken to interconvert freely.", "structures": "The lowest few forms of each molecule and the lowest path's saddles were relaxed in ωB97X-D3(BJ), in def2-TZVP with def2-SVP on C and H. So were that path's intermediates, and the reactants' complex and the deepest one where the potential binds them by over 34 kJ/mol, in one whole spin. That functional also gave the harmonic vibrations (by finite differences), the dipoles, the Mayer bond orders and the Hirshfeld charges, whose free atoms are spherical, spin-restricted Hartree–Fock ones.", "energies": "Single points on those structures in def2-TZVPD, with no counterpoise correction. ωB97M-V is the main method, and each molecule has the spin that is lowest in it. Open shells are unrestricted, and so is a singlet saddle, pair's complex or molecule with a partly filled d shell, where ωB97X-D3(BJ) finds that lower. Those states were tested for stability only in that functional, from which the others start. The d⁰ molecules of Cr, Ru and Os were tested too, unless a doubt says otherwise, but are taken as open shells only where all four functionals prefer that by 8 kJ/mol or more, since exact exchange favours it. Other singlet molecules are restricted and untested. r²SCAN has no exact exchange, and usually puts barriers too low. Spin–orbit coupling is left out, but for the levels of free O, OH and halogen atoms, which are from separate first-order PBE0 runs in our DFT code.", "CCSD(T)": "On restricted Hartree–Fock orbitals with a frozen core, in def2-TZVPP, plus MP2's change on going to def2-QZVPP. It isn't extrapolated to a complete basis. Transition metals' outer s and p shells, and the d shells of Ga to Br and In to I, are correlated in these valence bases with no counterpoise correction, which overbinds their saddles and complexes (by up to 26 kJ/mol, or 39%, in a few tests in MP2).", "thermal_terms": "Ideal gases at 1 bar, of rigid rotors with unscaled harmonic vibrations, each in one conformer. The entropy of modes under about 100 cm⁻¹ is damped by Grimme's formula. All the methods share these terms.", "rates": "Transition-state theory from the free reactants over each saddle, with Eckart's tunnelling. That is in series with their meeting, as hard spheres 5 Å across, and with the products' parting, by detailed balance with such a meeting (or for a single product, with its falling apart at kT/h). They're forward rates, in the limit of high pressure, with any complex in a steady state. An error of 10 kJ/mol changes one eightfold at 300 °C. The shared entropies' error can be tenfold too, and isn't in the spread."}, "known_errors": ["Against measurements on small molecules, ωB97M-V missed three of our five marks. Its reaction enthalpies are off by 7 kJ/mol on average (8%) in 27 cases with no transition metal, which passed, and by 20 (24%) in 14 with one, which missed. Its 16 rates of abstraction are off threefold on average, which passed. Its 12 other rates are off twentyfold, and their changes between like cases by 106%, which missed. The worst are its only two of transition metals: Ti(NMe2)4 with NH3 is ten million times too slow, for no known reason, and Fe(CO)4 with H2, which changes spin, 20,000 times too fast. Its 20 activation energies are off by 7 kJ/mol (42%), which missed. In that order CCSD(T), which lacks that Ti case, is off by 6%, 16%, elevenfold, eightfold and 21%. Four more cases have no calculated rate. Nearly all the rates are of silanes and germanes, and none is of Mo, W, Ru, Rh or Ir, nor of an exchange between centres, a silylation, an addition to an oxo or a transfer of O.", "In 47 random cases with a rate, most of them small, a separate search from other random starts gave one over ten times higher in 1 (2%), by 300,000 times, and over ten times lower in 2.", "DFT refines only the potential's lowest saddle for a stage, unless that fails. "], "molecules": {"Rh(CH2CHCH2)(CO)2": {"spin": "singlet", "reacting_bonds": ["Rh–C 2.17 Å, order 0.55; summed over that group's 3 donor atoms, 1.51"], "charges_e": ["Rh +0.16"], "dipole_D": 2.03, "symmetry_number": 1}, "N2H4": {"spin": "singlet", "reacting_bonds": ["H–N 1.02 Å, order 0.99"], "dipole_D": 2.04, "symmetry_number": 2}, "Rh(NH2NH)(CO)2": {"spin": "singlet", "reacting_bonds": ["Rh–N 2.01 Å, order 0.72; summed over that group's 2 donor atoms, 1.17"], "charges_e": ["Rh +0.15"], "dipole_D": 3.92, "symmetry_number": 1}, "CH3CHCH2": {"spin": "singlet", "reacting_bonds": ["H–C 1.10 Å, order 0.96"], "dipole_D": 0.39, "symmetry_number": 1}}, "reaction_enthalpy_at_298_K_kJ_mol": {"ωB97M-V": 24.1, "PW6B95-D3(BJ)": 19.5, "PBE0-D3(BJ)": 21.6, "r²SCAN-D4": 9.7, "CCSD(T)": 19.9, "range": "14.4 kJ/mol, 76% of their mean size", "signs": "agree"}, "of_which_zero_point_kJ_mol": -0.3, "reaction_entropy_at_298_K_J_mol_K": 17.3, "ωB97M-V_reaction_free_energy_at_1_bar_kJ_mol": {"100 °C": 17.4, "200 °C": 15.5, "300 °C": 13.6, "400 °C": 11.6}, "paths": [{"whole_spin": "singlet", "tries": 272, "path": "The lowest found. A lower one may exist.", "stages": [{"saddle_between": "the reactants' complex and the products' complex, by descents on the potential, whose saddle is like this one", "imaginary_mode_cm-1": "1100i", "enthalpy_over_the_free_reactants_at_298_K_kJ_mol": {"ωB97M-V": 78.4, "PW6B95-D3(BJ)": 74.9, "PBE0-D3(BJ)": 55.8, "r²SCAN-D4": 36.6, "CCSD(T)": 73.6, "range": "41.8 kJ/mol, 65% of their mean size", "signs": "agree"}, "of_which_zero_point_kJ_mol": -7.2, "entropy_at_298_K_J_mol_K": -164.5, "parting": ["Rh–C 2.30 Å, order 0.44; summed over that group's 3 donor atoms, 0.62", "H–N 1.43 Å, order 0.32"], "forming": ["Rh–N 2.05 Å, order 0.56; summed over that group's 2 donor atoms, 0.61", "H–C 1.28 Å, order 0.65"], "charge_on_the_first_reactants_atoms_e": 0.02, "structure_Å": "Rh 0.00 0.00 0.00; C 1.30 -1.77 0.67; H 1.73 -1.36 1.59; H 0.60 -2.60 0.82; C 2.09 -1.79 -0.48; H 1.71 -2.38 -1.32; C 3.26 -1.00 -0.69; H 3.84 -1.23 -1.59; H 3.88 -0.82 0.19; C -1.08 1.44 -0.47; O -1.74 2.33 -0.75; C -1.45 -1.10 0.50; O -2.32 -1.77 0.80; N 2.18 1.91 0.57; H 2.66 1.27 1.20; H 1.41 2.31 1.11; N 1.65 1.11 -0.50; H 1.57 1.74 -1.29; H 2.64 0.12 -0.80"}]}], "rates": {"°C": [100, 200, 300, 400], "log10_rate_constant_cm3_per_molecule_and_s": {"ωB97M-V": [-25.7, -23.4, -21.8, -20.7], "PW6B95-D3(BJ)": [-25.2, -23.0, -21.5, -20.4], "PBE0-D3(BJ)": [-22.5, -20.9, -19.7, -18.9], "r²SCAN-D4": [-19.8, -18.7, -18.0, -17.4], "CCSD(T)": [-25.0, -22.8, -21.4, -20.3], "range": [5.9, 4.7, 3.8, 3.3]}, "ωB97M-V_log10_chance_per_collision": [-16.3, -14.0, -12.5, -11.4], "ωB97M-V_limited_at_300_°C_by": "a saddle", "ωB97M-V_tunnelling_factor_at_the_highest_saddle": [2.4, 1.7, 1.4, 1.3]}, "run_times": ["search over shapes, conformers and spins, with the learned potential OrbMol-v2, 4 runs (6 to 13 atoms): 16 to 55 s each on 4 vCPUs (AMD EPYC, Intel Xeon).", "ωB97X-D3(BJ) relaxations and vibrations, and single points in four functionals, in PySCF, 2 runs (10 to 13 atoms): 498 to 844 s each on 8 vCPUs (AMD EPYC, Intel Xeon).", "ωB97X-D3(BJ) relaxations and vibrations, and single points in four functionals, in PySCF, 2 runs (6 to 9 atoms): 35 to 117 s each on 4 vCPUs (AMD EPYC).", "search for a reaction's path, with the learned potential OrbMol-v2, 3 runs (19 atoms): 992 to 1,286 s each on 16 vCPUs (AMD EPYC).", "ωB97X-D3(BJ) saddle search and vibrations, and single points in four functionals, in PySCF (19 atoms): 2,024 s on 8 vCPUs (AMD EPYC).", "CCSD(T) in a triple-zeta basis, and MP2 in that and a quadruple-zeta one, in PySCF (19 atoms): 9,698 s on 32 vCPUs (AMD EPYC).", "CCSD(T) in a triple-zeta basis, and MP2 in that and a quadruple-zeta one, in PySCF, 2 runs (10 to 13 atoms): 1,053 to 2,794 s each on 16 vCPUs (AMD EPYC).", "CCSD(T) in a triple-zeta basis, and MP2 in that and a quadruple-zeta one, in PySCF, 2 runs (6 to 9 atoms): 22 to 78 s each on 4 vCPUs (AMD EPYC, Intel Xeon)."]}